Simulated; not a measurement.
{"series": "Local modes of Cl_Te–P_Te(0) across hosts", "what_changes": "the host", "about": "These values are gathered from the members' own records, and the series may have further members that aren't given here. A pair of members is compared in the methods that have both. The methods disagree on it if two put it in opposite orders, each by more than any stated margin, and it's otherwise too close to tell if one is within that margin. Signs are counted likewise. A percentage is null where the mean size is within the margin. Agreement between methods doesn't show that they're right.", "quantities": [{"quantity": "the harmonic wavenumber of the highest local vibrational mode of the defect's light atoms and their neighbours, in cm⁻¹", "methods_and_checks": ["Plane-wave PAW DFT in VASP, by finite displacements, in cells of 64 to 224 sites. Each method relaxes the defect itself, on one fixed lattice. A mode counts as local only outside the host's phonon bands, so a defect with none may still vibrate faster than one whose mode lies in a gap between them. Another method's value is for the mode that is highest in r²SCAN, though it may not be that method's own highest. It's r²SCAN's value times their ratio, which may be from a smaller cell or fewer k-points. A small v is a vacancy. For modes of heavier atoms, r²SCAN passed a check against 45 measured lines in semiconductors, with none in an oxide. It found no mode for one. Its harmonic values of the rest were 2.0% off on average and 9% at worst, and its changes between defects in one host were 8% off, with the right sign in 269 of the 270 that were over 3%. HSE06 was about 2% off, and PBEsol and RPBE 3 to 4% too low."], "members": [{"member": "zinc-blende CdTe", "note": "In r²SCAN it lies 106% above the host's phonon bands. The light atom with the largest share is P (87%), which is nearest to Cd at 2.47 Å and Cd at 2.51 Å.", "r²SCAN": 327.0, "HSE06": 329.0, "PBEsol": 317.0, "RPBE": 322.0}, {"member": "zinc-blende ZnTe", "note": "In r²SCAN it lies 83% above the host's phonon bands. The light atom with the largest share is P (79%), which is nearest to Zn at 2.28 Å and Zn at 2.33 Å.", "r²SCAN": 372.0, "HSE06": 374.0, "PBEsol": 363.0, "RPBE": 369.0}], "agreement": {"margin": 10.0, "all methods": {"on_each_member's_sign": {"agree": 2, "disagree": 0}, "on_each_pair's_order": {"agree": 1, "disagree": 0}}, "HSE06 against r²SCAN": {"on_each_member's_sign": {"agree": 2, "disagree": 0}, "on_each_pair's_order": {"agree": 1, "disagree": 0}, "mean_difference": 2.0, "mean_absolute_difference_as_percent_of_the_mean_size": 0.6, "mean_absolute_difference_in_changes_between_members_as_percent_of_their_mean_size": 0.0}, "PBEsol against r²SCAN": {"on_each_member's_sign": {"agree": 2, "disagree": 0}, "on_each_pair's_order": {"agree": 1, "disagree": 0}, "mean_difference": -9.5, "mean_absolute_difference_as_percent_of_the_mean_size": 2.7, "mean_absolute_difference_in_changes_between_members_as_percent_of_their_mean_size": 2.2}, "RPBE against r²SCAN": {"on_each_member's_sign": {"agree": 2, "disagree": 0}, "on_each_pair's_order": {"agree": 1, "disagree": 0}, "mean_difference": -4.0, "mean_absolute_difference_as_percent_of_the_mean_size": 1.1, "mean_absolute_difference_in_changes_between_members_as_percent_of_their_mean_size": 4.4}}}]}